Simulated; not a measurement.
{"property": "nucleation of a metal on a surface: a small cluster, flat against heaped", "metal": "Re", "atoms": 3, "substrate": "bare β-Si₃N₄(0001)", "series": ["Re clusters on bare β-Si₃N₄(0001), by the number of atoms", "Clusters of 3 atoms on bare β-Si₃N₄(0001), by the metal", "Clusters of 3 Re atoms, by the substrate"], "slab": "The slab was cut from the bulk crystal, with five atomic planes. Its lowest layers are held at the bulk's places, and their cut bonds are capped with H. Its top was annealed with the learned potential PET-MAD-S 1.6, and r²SCAN+rVV10 then chose among several forms. Its cell has 123 atoms. This is the cleaved face, whose threefold Si and twofold N atoms have states in the gap. The crystal's own narrow channels run straight through the slab, to its held back. So a structure in which the slab's atoms have moved far can count some of that gain as binding.", "method": "Plane-wave PAW DFT, with a dipole correction, a 2×2 k-mesh and 0.03 eV of Gaussian smearing, from which the energies are extrapolated to none. r²SCAN+rVV10 (cutoff 510 eV) chose the structures. PBEsol (510 eV) and rev-vdW-DF2 (510 eV) relaxed those again wherever they give a value, with no wider search. All are on r²SCAN+rVV10's lattice. In the DFT code each final energy had a search for lower electronic states with collinear spins, which doesn't try every magnetic order. There is no spin–orbit, zero-point or thermal term, and no vibrations were calculated. The free atom is in each method's lowest state, which needn't be the real atom's.", "search": "The learned potentials PET-MAD-S v1.6.0 and PET-OMat-S v1.0.0 (with D3) and a third one relaxed 370 random, grown and altered starts, and any that split or came within 4.3 Å of its periodic image was dropped. r²SCAN+rVV10 at 450 eV on a 1×1 k-mesh shifted off Γ began to relax 16 of their low structures, and went on with 2, of which 2 had the full settings. A potential also chose some of the relaxations' steps, but every structure here ends on DFT's own forces (at most 0.06 eV/Å, or 0.08 in the other relaxed methods).", "definitions": "A cluster is heaped if an atom sits on top of others, or stands over 1.2 Å above one and clearly further from the slab, so an upright one counts. Any other is called flat, and can be tilted, puckered or even three-dimensional. Either may be a saddle. One under which a bond of the slab has parted counts apart, as reacted. Reactions, alloying and defects weren't searched for. But for their difference, the energies are of the lower of flat and heaped, and a positive binding is a gain.", "known_errors": "This method missed our own marks against measurements. In r²SCAN+rVV10, dimers' binding on metals had a median error of 47% (0.09 eV; always guessing the measured median gives 34%), too strong in 6 of 14, with the right sign in 10 of 11 changes over 0.1 eV. Lone atoms' binding, nearly all on metals, had a median error of 26% (0.53 eV; always guessing the measured median gives 15%), too strong in 21 of 26, with the right sign in 48 of 62 changes over 0.1 eV. Whether the flat cluster of six is the lower gave the observed wetting in 50 of 59 pairs, and wrongly said 'wets' in 9 and 'does not wet' in 0, while guessing that metals alone are wetted gets 50. No nitride, silica or passivated face was among these. A search of twice the effort from another seed, on 25 random pairs of this sort, ended over 0.1 eV lower for 8 of 129 structures and as much higher for 1 (by at most 1.2 eV, or 11% of that one's binding against free atoms). It found 6 forms that the first hadn't, and missed 3. With a denser mesh (and a metal one layer thicker) or a wider sheet, the binding per atom of 12 clusters of four against free atoms moved by at most 0.09 eV (2%). Heaped less flat moved by at most 0.11 eV (10% of its mean size), but for one case whose new search missed the lowest heap, by 2.0 eV.", "doubts": ["Some of these results are doubtful; see the notes after them."], "energies_eV": {"heaped less flat, for the whole cluster (positive if flat is lower)": {"r²SCAN+rVV10": 2.07, "PBEsol": 1.68, "rev-vdW-DF2": 1.49}, "binding per atom, against lone adatoms": {"r²SCAN+rVV10": 0.82, "PBEsol": 0.96, "rev-vdW-DF2": 1.01}, "energy per atom over the bulk metal": {"r²SCAN+rVV10": 1.39, "PBEsol": 1.49, "rev-vdW-DF2": 1.39}, "binding per atom, against free atoms": {"r²SCAN+rVV10": 6.57, "PBEsol": 7.3, "rev-vdW-DF2": 6.69}}, "agreement_on_the_sign": {"heaped less flat, for the whole cluster (positive if flat is lower)": "all 3 methods agree", "binding per atom, against lone adatoms": "all 3 methods agree"}, "structures_in_r²SCAN+rVV10": {"surface_cell_ang": [[13.16, 0.0], [-6.58, 11.4]], "flat": {"shape": "planar", "raised_atoms": 0, "distances_between_neighbours_ang": [2.34, 2.36, 2.38], "each_atom's_nearest_in_the_slab_ang": ["N 1.96", "N 1.95", "N 1.95"], "heights_over_the_clean_slab's_highest_atom_but_H_ang": [1.14, 1.17, 1.19], "largest_move_of_a_slab_atom_but_H_ang": 0.42, "bader_charge_e": 1.31, "atoms'_Hirshfeld_moments_muB": [0.7, -0.5, -1.1], "moment_of_the_cell_muB": -1.0, "highest_filled_and_lowest_empty_level_on_the_mesh_from_the_vacuum_eV": [-5.37, -4.42], "binding_within_the_cluster_lifted_off_and_frozen_eV": 6.4, "binding_of_that_frozen_cluster_to_the_slab_eV": 13.31, "distance_to_its_periodic_image_ang": 11.1, "atoms_from_its_middle_ang": ["Re -0.77 -1.11 -0.03", "Re 1.37 -0.11 0.01", "Re -0.60 1.22 0.02"], "nearest_slab_atoms_ang": ["N 2.23 -1.04 -1.48", "N -0.25 2.43 -1.48", "N -2.03 -1.45 -1.48", "Si 1.45 2.08 -1.34", "Si 1.09 -2.34 -1.33", "Si -2.58 0.19 -1.34", "Si -1.53 -2.30 -2.89", "Si 2.72 -0.20 -2.89", "Si -1.22 2.44 -2.89", "N 0.21 -2.43 -2.86", "N 1.97 1.37 -2.86", "N -2.21 1.00 -2.86"]}, "heaped": {"shape": "planar", "raised_atoms": 1, "distances_between_neighbours_ang": [2.22, 2.3, 2.79], "each_atom's_nearest_in_the_slab_ang": ["N 1.94", "N 2.07, N 2.07", "Si 3.36"], "heights_over_the_clean_slab's_highest_atom_but_H_ang": [1.14, 0.46, 2.51], "largest_move_of_a_slab_atom_but_H_ang": 0.5, "bader_charge_e": 0.9, "atoms'_Hirshfeld_moments_muB": [0.2, 0.5, 0.0], "moment_of_the_cell_muB": 1.0, "highest_filled_and_lowest_empty_level_on_the_mesh_from_the_vacuum_eV": [-5.02, -4.13], "binding_within_the_cluster_lifted_off_and_frozen_eV": 6.44, "binding_of_that_frozen_cluster_to_the_slab_eV": 11.21, "distance_to_its_periodic_image_ang": 10.5, "atoms_from_its_middle_ang": ["Re -0.49 -1.40 -0.23", "Re 0.58 1.10 -0.91", "Re -0.09 0.30 1.14"], "nearest_slab_atoms_ang": ["N -1.66 -0.80 -1.65", "N 0.24 2.98 -1.68", "N 2.16 0.00 -1.67", "Si 1.45 -1.56 -1.57", "Si 1.93 2.96 -1.61", "Si -1.96 0.92 -1.58", "Si -1.12 -1.53 -3.14", "N 0.61 -1.70 -3.13", "N 2.51 2.27 -3.11", "Si -0.76 3.18 -3.06", "N 0.18 -4.31 -1.57", "N -1.78 1.77 -3.10", "Si 3.07 0.63 -3.03"]}}, "lone_adatom": {"binding_against_the_free_atom_eV": {"r²SCAN+rVV10": 5.75, "PBEsol": 6.34, "rev-vdW-DF2": 5.68}, "in_r²SCAN+rVV10": {"each_atom's_nearest_in_the_slab_ang": ["N 2.05, N 2.22, N 2.32"], "heights_over_the_clean_slab's_highest_atom_but_H_ang": [0.31], "largest_move_of_a_slab_atom_but_H_ang": 0.43, "bader_charge_e": 0.94, "atoms'_Hirshfeld_moments_muB": [2.7], "moment_of_the_cell_muB": 3.0, "highest_filled_and_lowest_empty_level_on_the_mesh_from_the_vacuum_eV": [-5.29, -3.85]}}, "free_atom's_unpaired_electrons": {"r²SCAN+rVV10": 5.0, "PBEsol": 5.0, "rev-vdW-DF2": 5.0, "HSE06+D3(BJ)": 5.0}, "bulk_metal_cohesive_energy_eV": {"r²SCAN+rVV10": 7.96, "PBEsol": 8.79, "rev-vdW-DF2": 8.08}, "clean_slab_in_r²SCAN+rVV10": {"band_edges_from_the_vacuum_on_a_3x3_mesh_through_Gamma_eV": [-6.19, -3.34]}, "other_runs": "Those of the lone adatom, the clean slab and the other references are in this pair's record of two atoms, and each smaller cluster's in its own.", "notes_on_the_results": {"doubts": ["With 2 atoms a structure that is over 1 eV lower counts as reacted only because it stretches a bond by under 0.3 Å past our limit. So energies that use that size rest on that limit, and can jump between sizes or metals.", "The lone adatom is only metastable. A separate search found one that stretches or opens a bond of the surface, and is more strongly bound by 0.27 eV in PBEsol (4% of its binding), 0.65 eV in r²SCAN+rVV10 (10% of its binding) and 0.26 eV in rev-vdW-DF2 (4% of its binding).", "With 2 Re, a flat structure that was about 1.1 eV lower on the rough settings didn't keep that form as it was relaxed further. So the flat one that is left lies high, and the energies that would rest on it are left out.", "With 2 Re a reacted structure lies lower in r²SCAN+rVV10, so the intact ones that the energies use are only metastable."]}, "run_times": ["relaxations with a learned potential, and not DFT, 4 runs (126 atoms): 1 to 15 s each on one shared H100.", "search for a cluster's structures on the learned potential PET-MAD-S v1.6.0 (126 atoms): 1,099 s on 8 vCPUs (AMD EPYC).", "search for a cluster's structures on the learned potential PET-OMat-S v1.0.0 (126 atoms): 685 s on 8 vCPUs (AMD EPYC).", "r²SCAN+rVV10 points of a first look at a cluster, in the DFT code, 6 runs (126 atoms): 15 to 32 s each on one H100.", "r²SCAN+rVV10 points of a first look at a cluster (first steps chosen on PET-OMat-S v1.0.0, corrected to them), in the DFT code, 7 runs (126 atoms): 24 to 27 s each on one H100.", "r²SCAN+rVV10 points of a first look at a cluster (first steps chosen on PET-MAD-S v1.6.0, corrected to them), in the DFT code, 3 runs (126 atoms): 33 to 54 s each on one H100.", "r²SCAN+rVV10 points that relax a cluster (first steps chosen on PET-OMat-S v1.0.0, corrected to them), in the DFT code (126 atoms): 22 s on one H100.", "r²SCAN+rVV10 points that relax a cluster, in the DFT code (126 atoms): 14 s on one H100.", "r²SCAN+rVV10 points that relax a cluster, with the search for lower states (first steps chosen on PET-OMat-S v1.0.0, corrected to them), in the DFT code (126 atoms): 37 s on one H100.", "r²SCAN+rVV10 points that relax a cluster, with the search for lower states, in the DFT code (126 atoms): 31 s on one H100.", "PBEsol points that relax a cluster, with the search for lower states (first steps chosen on PET-OMat-S v1.0.0, corrected to them), in the DFT code (126 atoms): 40 s on one H100.", "rev-vdW-DF2 points that relax a cluster, with the search for lower states (first steps chosen on PET-OMat-S v1.0.0, corrected to them), in the DFT code (126 atoms): 49 s on one H100.", "r²SCAN+rVV10 single points of a cluster lifted off its slab, with the search for lower states, in the DFT code, 2 runs (3 atoms): 17 to 23 s each on one H100.", "PBEsol points that relax a cluster, with the search for lower states, in the DFT code (126 atoms): 28 s on one H100.", "rev-vdW-DF2 points that relax a cluster, with the search for lower states, in the DFT code (126 atoms): 28 s on one H100."]}